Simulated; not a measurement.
{"property": "how strain changes a point defect's energies", "host": "zinc-blende GaAs", "formula": "GaAs", "defect": "B on a site of Ga paired with O on a site of As", "symbol": "B_Ga–O_As", "method": "Plane-wave PAW DFT, in a supercell of 256 sites with one k-point away from Γ, Gaussian smearing of 0.01 eV and no symmetry, at 0 K and without vibrations, dispersion or spin–orbit coupling. Each charge starts from its own lowest site, structure and spin, which a search of many sites, rebonded shapes and random moves had found in r²SCAN and HSE06, without strain and with an older build. Other low shapes or spins were tried again here, and any that came lower was taken. HSE06 relaxed the atoms to 0.005 eV/Å without strain, and to 0.01 at each strain of the series. DD-r²SCAN and r²SCAN each moved the atoms again, without strain. Each method has its own lattice and elastic constants, and its cutoff's middle is 510 eV in HSE06, 570 eV in DD-r²SCAN and 570 eV in r²SCAN. DD-r²SCAN is a dielectric-dependent global hybrid on r²SCAN, whose 8.6% of exact exchange is the inverse of r²SCAN's optical permittivity. G₀W₀ gives only the slope of the host's gap, on r²SCAN's orbitals and lattice and among 6×6×6 k-points, and warned that its gap or screening isn't converged. Each relaxed cell was searched for lower electronic states. A strained one starts from the unstrained structure and magnetic order, so another form may come lower under strain. Dipoles come from the stress less the perfect supercell's, averaged over the defect's own symmetry. Charged formation energies have Kumagai and Oba's correction, with r²SCAN's static permittivity and its slope in the strain. Their dipoles take the band edge's own slope, in place of the program's estimated offset.", "known_error": "Against measurements, and as a share of their mean size, HSE06 missed the volumes of 12 dopants in Si, Ge, GaAs and diamond by 20% on average, the pressure shifts of 16 levels in Si, Ge, GaAs and InP by 19%, and the traceless dipoles of 6 defects in Si and diamond by 26%, with every clear sign right. Most of those levels' shifts are largely the band's own. No other host was checked, and so no oxide or nitride.", "definitions": "Strain and stress are positive in tension. The conventional cell's a lies along x and its b in the plane of x and y, and tensors are listed as xx, yy, zz, yz, xz and xy. The elastic dipole is minus the formation energy's slope in the strain, with the atoms' chemical potentials fixed. The relaxation volume is that energy's slope in the pressure, where 1 Å³ is 6.24 meV/GPa. It's the crystal's change of volume at a fixed number of sites. An atom's listed neighbours are only its nearest, and may leave out bonds that are over about a tenth longer. A charged defect's values depend on where its electrons go, and have the Fermi level tied to the valence band's top unless they name the conduction band. Where a strain splits either edge, dipoles and slopes take its mean, while the series takes the highest valence state and the lowest conduction one. Under biaxial strain the crystal is a film on the named plane with a free face, and under uniaxial stress a bar along the named direction with free sides, both by linear elasticity. Slopes are for the printed orientation under each equivalent plane or direction. The series takes at each sign the one that lowers the energy most, as if the defect could turn. Each charge is oriented and turned by itself, so the difference of two charges' printed slopes needn't be a level's.", "notes": ["By the search it can also take the charge -3, at which it wasn't strained."], "host_crystal": {"space_group": "F-43m", "a_b_c_Å": {"HSE06": [5.683, 5.683, 5.683], "DD-r²SCAN": [5.658, 5.658, 5.658], "r²SCAN": [5.668, 5.668, 5.668]}, "volume_per_atom_Å3": {"HSE06": 22.95, "DD-r²SCAN": 22.64, "r²SCAN": 22.76}, "bulk_modulus_GPa": {"HSE06": 72, "DD-r²SCAN": 75, "r²SCAN": 72}, "elastic_constants_in_HSE06_GPa": {"C11": 117, "C12": 50, "C44": 60}, "band_gap_eV": {"HSE06": 1.29, "DD-r²SCAN": 1.4, "r²SCAN": 0.96}, "gap_under_pressure_meV_per_GPa": {"HSE06": 118.0, "DD-r²SCAN": 113.3, "r²SCAN": 110.7, "G₀W₀": 123.9}, "dipole_to_add_per_unit_charge_for_the_conduction_band_in_HSE06_eV": [8.5, 8.5, 8.5, 0.0, 0.0, 0.0]}, "states": [{"charge": 1, "net_spin_μB": 0, "structure_in_HSE06": {"point_group_within_0.04_Å": "m", "in_words": "One B has 1 O at 1.31 Å and 2 As at 2.14 Å, and lies 0.89 Å from a site of Ga, which in the perfect crystal has 4 neighbours at a mean 2.46 Å. One O lies between the sites, with 1 B at 1.31 Å and 1 Ga at 1.97 Å. A site of As, which in the perfect crystal has 4 neighbours at a mean 2.46 Å, is empty, with 1 B at 2.25 Å, 1 Ga at 2.42 Å and 2 Ga at 2.97 Å from its middle. The host's other largest moves are Ga by 0.51 Å, Ga by 0.51 Å and Ga by 0.31 Å.", "nearest_atoms_Å": ["O 0.16 -0.23 -0.23", "B 0.86 0.56 0.56", "Ga 0.62 -1.58 -1.58", "As 1.78 2.32 -0.24", "As 1.78 -0.24 2.32", "Ga -2.75 1.40 -2.02", "Ga -2.75 -2.02 1.40"]}, "Bader_charges_and_volumes_in_HSE06": "B +1.23 e and 7.1 Å³; O -1.55 e and 20.3 Å³; the perfect host's As -0.81 e and 29.4 Å³; the perfect host's Ga +0.81 e and 16.5 Å³", "elastic_dipole_eV": {"HSE06": [1.4, -4.9, -4.9, -1.0, -2.1, -2.1], "DD-r²SCAN": [1.1, -5.2, -5.2, -1.0, -2.0, -2.0], "r²SCAN": [1.0, -5.1, -5.1, -1.0, -1.9, -1.9]}, "relaxation_volume_Å3": {"HSE06": -6.2, "DD-r²SCAN": -6.6, "r²SCAN": -6.7}, "relaxation_volume_with_the_Fermi_level_at_the_conduction_band_Å3": {"HSE06": 12.7, "DD-r²SCAN": 11.6, "r²SCAN": 11.0}, "slopes_of_the_formation_energy": {"meV_per_%_of_biaxial_strain": {"(0 0 1), (0 1 0)": {"HSE06": -7, "DD-r²SCAN": -4, "r²SCAN": -3}, "(1 0 0)": {"HSE06": 110, "DD-r²SCAN": 113, "r²SCAN": 110}}, "meV_per_%_of_strain_under_uniaxial_stress": {"[1 1 0], [1 0 1]": {"HSE06": 18, "DD-r²SCAN": 19, "r²SCAN": 18}, "[1 -1 0], [1 0 -1]": {"HSE06": -24, "DD-r²SCAN": -22, "r²SCAN": -20}, "[0 1 1]": {"HSE06": 64, "DD-r²SCAN": 66, "r²SCAN": 64}, "[0 1 -1]": {"HSE06": 44, "DD-r²SCAN": 45, "r²SCAN": 44}}}}, {"charge": -1, "net_spin_μB": 0, "structure_in_HSE06": {"point_group_within_0.04_Å": "m", "in_words": "One O lies between the sites, with 1 B at 1.30 Å and 1 Ga at 1.96 Å. One B has 1 O at 1.30 Å and 2 As at 2.12 Å, and lies 0.98 Å from a site of Ga, which in the perfect crystal has 4 neighbours at a mean 2.46 Å. A site of As, which in the perfect crystal has 4 neighbours at a mean 2.46 Å, is empty, with 2 Ga at 2.05 Å, 1 B at 2.39 Å and 1 Ga at 2.48 Å from its middle. The host's other largest moves are Ga by 0.63 Å, Ga by 0.63 Å, As by 0.36 Å and As by 0.36 Å.", "nearest_atoms_Å": ["B 0.90 -0.56 -0.56", "O 0.24 0.24 0.24", "Ga 0.55 1.60 1.60", "Ga -2.65 1.29 -0.67", "Ga -2.65 -0.67 1.29", "As 1.71 0.23 -2.35", "As 1.71 -2.35 0.23", "As -1.24 -2.26 2.93", "As -1.24 2.93 -2.26"]}, "Bader_charges_and_volumes_in_HSE06": "O -1.56 e and 16.9 Å³; B +1.22 e and 7.0 Å³", "elastic_dipole_eV": {"HSE06": [-2.3, -16.6, -16.6, 6.1, 1.9, 1.9], "DD-r²SCAN": [-2.4, -17.0, -17.0, 6.2, 1.9, 1.9], "r²SCAN": [-2.4, -16.5, -16.5, 6.0, 1.8, 1.8]}, "relaxation_volume_Å3": {"HSE06": -26.4, "DD-r²SCAN": -25.9, "r²SCAN": -26.2}, "relaxation_volume_with_the_Fermi_level_at_the_conduction_band_Å3": {"HSE06": -45.3, "DD-r²SCAN": -44.1, "r²SCAN": -43.9}, "slopes_of_the_formation_energy": {"meV_per_%_of_biaxial_strain": {"(0 0 1), (0 1 0)": {"HSE06": 48, "DD-r²SCAN": 48, "r²SCAN": 48}, "(1 0 0)": {"HSE06": 313, "DD-r²SCAN": 320, "r²SCAN": 310}}, "meV_per_%_of_strain_under_uniaxial_stress": {"[1 1 0], [1 0 1]": {"HSE06": 5, "DD-r²SCAN": 4, "r²SCAN": 6}, "[1 -1 0], [1 0 -1]": {"HSE06": 43, "DD-r²SCAN": 43, "r²SCAN": 42}, "[0 1 1]": {"HSE06": 91, "DD-r²SCAN": 95, "r²SCAN": 92}, "[0 1 -1]": {"HSE06": 215, "DD-r²SCAN": 220, "r²SCAN": 213}}}}], "levels": [{"transition": "(+1/-1)", "above_the_valence_band_eV": {"HSE06": 0.71, "DD-r²SCAN": 0.63, "r²SCAN": 0.42}, "growth_of_its_distance_from_the_valence_band_meV_per_GPa": {"HSE06": -63, "DD-r²SCAN": -60, "r²SCAN": -61}, "growth_of_its_distance_from_the_conduction_band_meV_per_GPa": {"HSE06": 181, "DD-r²SCAN": 174, "r²SCAN": 171}}], "agreement_of_the_methods": "Each of the defect's volumes and slopes has 3 methods. Of the 16 that aren't close to zero, they agree on every sign, and their range is a median 3% of the largest size. They agree on the order of the charges' volumes.", "series_in_HSE06": {"hydrostatic_pressure": {"volume_change_%": [-1.5, 0.0, 1.5], "pressure_GPa": [1.12, 0.0, -1.04], "band_gap_eV": [1.413, 1.285, 1.158], "charge_+1": {"change_in_formation_energy_meV": [-52, 0, 32], "the_same_at_the_conduction_band_meV": [76, 0, -95], "mean_distance_from_B_to_its_1_nearest_O_Å": [1.318, 1.312, 1.308], "mean_distance_from_O_to_its_1_nearest_B_Å": [1.318, 1.312, 1.308]}, "charge_-1": {"change_in_formation_energy_meV": [-192, 0, 167], "mean_distance_from_O_to_its_1_nearest_B_Å": [1.308, 1.305, 1.302], "mean_distance_from_B_to_its_1_nearest_O_Å": [1.308, 1.305, 1.302]}, "(+1/-1)_above_the_valence_band_eV": [0.638, 0.708, 0.775]}, "biaxial_strain_on_(0 0 1)_unless_another_is_named": {"strain_%": [-2.0, -1.0, 0.0, 1.0, 2.0], "stress_GPa": [-2.67, -1.29, 0.0, 1.2, 2.32], "volume_change_per_unit_strain": 1.15, "band_gap_eV": [1.393, 1.343, 1.285, 1.115, 0.947], "rise_of_the_valence_top_beyond_its_mean_slope_meV": [83, 39, 0, 72, 139], "what_spin–orbit_coupling_would_add_to_that_rise_meV": [1, 0, 0, -30, -49], "charge_+1": {"plane": ["(1 0 0)", "(1 0 0)", null, "(0 0 1)", "(0 0 1)"], "change_in_formation_energy_meV": [-194, -84, 0, 53, 80], "the_same_at_the_conduction_band_meV": [-87, -27, 0, -118, -259], "mean_distance_from_B_to_its_1_nearest_O_Å": [1.323, 1.317, 1.312, 1.309, 1.306], "mean_distance_from_O_to_its_1_nearest_B_Å": [1.323, 1.317, 1.312, 1.309, 1.306]}, "charge_-1": {"plane": ["(1 0 0)", "(1 0 0)", null, "(0 0 1)", "(0 0 1)"], "change_in_formation_energy_meV": [-775, -369, 0, -30, -72], "mean_distance_from_O_to_its_1_nearest_B_Å": [1.31, 1.307, 1.305, 1.303, 1.302], "mean_distance_from_B_to_its_1_nearest_O_Å": [1.31, 1.307, 1.305, 1.303, 1.302]}, "(+1/-1)_above_the_valence_band_eV": [0.417, 0.566, 0.708, 0.666, 0.632]}, "uniaxial_stress_along_[1 1 0]_unless_another_is_named": {"strain_%": [-1.0, 0.0, 1.0], "stress_GPa": [-1.25, 0.0, 1.19], "volume_change_per_unit_strain": 0.56, "band_gap_eV": [1.271, 1.285, 1.201], "rise_of_the_valence_top_beyond_its_mean_slope_meV": [60, 0, 34], "what_spin–orbit_coupling_would_add_to_that_rise_meV": [-25, 0, -7], "charge_+1": {"direction": ["[0 1 1]", null, "[1 -1 0]"], "change_in_formation_energy_meV": [-12, 0, 1], "the_same_at_the_conduction_band_meV": [-26, 0, -83], "mean_distance_from_B_to_its_1_nearest_O_Å": [1.316, 1.312, 1.309], "mean_distance_from_O_to_its_1_nearest_B_Å": [1.316, 1.312, 1.309]}, "charge_-1": {"direction": ["[0 1 -1]", null, "[1 1 0]"], "change_in_formation_energy_meV": [-282, 0, -36], "mean_distance_from_O_to_its_1_nearest_B_Å": [1.306, 1.305, 1.303], "mean_distance_from_B_to_its_1_nearest_O_Å": [1.306, 1.305, 1.303]}, "(+1/-1)_above_the_valence_band_eV": [0.573, 0.708, 0.689]}}, "run_times": ["HSE06 relaxation and search for lower states of the perfect supercell, in the DFT code (256 atoms): 126 s on one H200.", "HSE06 relaxation and search for lower states, in the DFT code, 2 runs (256 atoms): 139 to 142 s each on one H200.", "HSE06 relaxations and searches for lower states under strain of the perfect supercell, in the DFT code (256 atoms): 252 s on one H100.", "HSE06 relaxations and searches for lower states under strain of the perfect supercell, in the DFT code, 6 runs (256 atoms): 242 to 463 s each on one H200.", "HSE06 relaxations and searches for lower states under strain, in the DFT code, 2 runs (256 atoms): 1,046 to 1,055 s each on one H200.", "r²SCAN relaxation and search for lower states of the perfect supercell, in the DFT code (256 atoms): 332 s on 32 vCPUs (AMD EPYC).", "r²SCAN relaxation, in the DFT code, 2 runs (256 atoms): 168 to 359 s each on 32 vCPUs (AMD EPYC, Intel Xeon).", "DD-r²SCAN relaxation and search for lower states of the perfect supercell, in the DFT code (256 atoms): 180 s on one H100.", "DD-r²SCAN relaxation and search for lower states, in the DFT code, 2 runs (256 atoms): 161 to 173 s each on one H200.", "r²SCAN relaxation and search for lower states, in the DFT code, 2 runs (256 atoms): 425 to 639 s each on 32 vCPUs (AMD EPYC)."]}